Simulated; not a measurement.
{"property": "nucleation of a metal on a surface: a small cluster, flat against heaped", "metal": "Rh", "atoms": 4, "substrate": "Ti(0001)", "series": ["Rh clusters on Ti(0001), by the number of atoms", "Clusters of 4 atoms on Ti(0001), by the metal", "Clusters of 4 Rh atoms, by the substrate"], "slab": "The slab was cut from the bulk crystal, and its lowest 32 atoms are held. Its cell has 64 atoms.", "method": "Plane-wave PAW DFT, with a dipole correction, a 3×3 k-mesh and 0.15 eV of Gaussian smearing, from which the energies are extrapolated to none. PBEsol (cutoff 420 eV) chose the structures. r²SCAN+rVV10 (450 eV) and RPBE (420 eV) relaxed those again wherever they give a value, with no wider search. Each of these has its own lattice constant, with r²SCAN+rVV10's c/a. In the DFT code each final energy had a search for lower electronic states with collinear spins, which doesn't try every magnetic order. There is no spin–orbit, zero-point or thermal term, and no vibrations were calculated. The free atom is in each method's lowest state, which needn't be the real atom's.", "search": "The learned potentials PET-MAD-S v1.6.0 and PET-OMat-S v1.0.0 (with D3) relaxed 216 random, grown and altered starts, and any that split or came within 4.3 Å of its periodic image was dropped. PBEsol at 420 eV on a 2×2 k-mesh shifted off Γ began to relax 10 of their low structures, and went on with 5, of which 2 had the full settings. A potential also chose some of the relaxations' steps, but every structure here ends on DFT's own forces (at most 0.06 eV/Å, or 0.08 in the other relaxed methods).", "definitions": "A cluster is heaped if an atom sits on top of others, or stands over 1.2 Å above one and clearly further from the slab, so an upright one counts. Any other is called flat, and can be tilted, puckered or even three-dimensional. Either may be a saddle. One under which a bond of the slab has parted counts apart, as reacted. Reactions, alloying and defects weren't searched for. But for their difference, the energies are of the lower of flat and heaped, and a positive binding is a gain.", "known_errors": "This method missed our own marks against measurements. In r²SCAN+rVV10, dimers' binding on metals had a median error of 47% (0.09 eV; always guessing the measured median gives 34%), too strong in 6 of 14, with the right sign in 10 of 11 changes over 0.1 eV. Lone atoms' binding, nearly all on metals, had a median error of 26% (0.53 eV; always guessing the measured median gives 15%), too strong in 21 of 26, with the right sign in 48 of 62 changes over 0.1 eV. Whether the flat cluster of six is the lower gave the observed wetting in 50 of 59 pairs, and wrongly said 'wets' in 9 and 'does not wet' in 0, while guessing that metals alone are wetted gets 50. No nitride, silica or passivated face was among these. A search of twice the effort from another seed, on 25 random pairs of this sort, ended over 0.1 eV lower for 8 of 129 structures and as much higher for 1 (by at most 1.2 eV, or 11% of that one's binding against free atoms). It found 6 forms that the first hadn't, and missed 3. With a denser mesh (and a metal one layer thicker) or a wider sheet, the binding per atom of 12 clusters of four against free atoms moved by at most 0.09 eV (2%). Heaped less flat moved by at most 0.11 eV (10% of its mean size), but for one case whose new search missed the lowest heap, by 2.0 eV.", "doubts": ["Some of these results are doubtful; see the notes after them."], "energies_eV": {"binding per atom, against lone adatoms": {"PBEsol": -0.04, "r²SCAN+rVV10": 0.25, "RPBE": -0.03}, "binding of the last atom, against a lone adatom": {"PBEsol": -0.03, "r²SCAN+rVV10": 0.35, "RPBE": 0.0}, "energy per atom over the bulk metal": {"PBEsol": -0.94, "r²SCAN+rVV10": -0.77, "RPBE": -1.14}, "binding per atom, against free atoms": {"PBEsol": 7.62, "r²SCAN+rVV10": 6.55, "RPBE": 6.13}, "binding against two clusters, of 2 and 2 atoms": {"PBEsol": 0.06, "r²SCAN+rVV10": 0.28, "RPBE": -0.04}}, "agreement_on_the_sign": {"binding per atom, against lone adatoms": "too close to tell, as a value is within 0.04 eV of zero"}, "forms_not_found": {"heaped": "Of the heaped structures that PBEsol followed, 2 became flat."}, "structures_in_PBEsol": {"surface_cell_ang": [[11.6, 0.0], [5.8, 10.05]], "flat": {"shape": "a line", "raised_atoms": 0, "distances_between_neighbours_ang": [2.71, 2.71, 2.79], "each_atom's_nearest_in_the_slab_ang": ["Ti 2.29, Ti 2.41, Ti 2.48", "Ti 2.33, Ti 2.47, Ti 2.48", "Ti 2.31, Ti 2.40", "Ti 2.35, Ti 2.43, Ti 2.53"], "heights_over_the_clean_slab's_highest_atom_but_H_ang": [1.64, 1.69, 1.65, 1.67], "largest_move_of_a_slab_atom_but_H_ang": 0.31, "atoms'_Hirshfeld_moments_muB": [0.0, 0.0, 0.0, 0.0], "moment_of_the_cell_muB": 11.0, "work_function_eV": 4.4, "binding_within_the_cluster_lifted_off_and_frozen_eV": 6.68, "binding_of_that_frozen_cluster_to_the_slab_eV": 23.79, "distance_to_its_periodic_image_ang": 5.6, "atoms_from_its_middle_ang": ["Rh -3.26 -2.36 -0.02", "Rh -1.35 -0.32 0.02", "Rh 3.39 2.15 -0.01", "Rh 1.22 0.52 0.01"], "nearest_slab_atoms_ang": ["Ti -4.58 -1.65 -1.75", "Ti 4.22 3.36 -1.80", "Ti -1.64 -1.74 -1.80", "Ti -0.23 0.89 -1.80", "Ti 2.76 0.77 -1.86", "Ti -3.12 -4.19 -1.58", "Ti -3.07 0.71 -1.45", "Ti 1.17 -1.56 -1.43", "Ti 1.38 3.19 -1.42", "Ti 5.47 0.95 -1.49"]}}, "lone_adatom": {"binding_against_the_free_atom_eV": {"PBEsol": 7.66, "r²SCAN+rVV10": 6.31, "RPBE": 6.16}, "in_PBEsol": {"each_atom's_nearest_in_the_slab_ang": ["Ti 2.37, Ti 2.37, Ti 2.37"], "heights_over_the_clean_slab's_highest_atom_but_H_ang": [1.61], "largest_move_of_a_slab_atom_but_H_ang": 0.13, "atoms'_Hirshfeld_moments_muB": [0.0], "moment_of_the_cell_muB": 13.8, "work_function_eV": 4.41}}, "free_atom's_unpaired_electrons": {"PBEsol": 3.0, "r²SCAN+rVV10": 3.0, "RPBE": 3.0}, "bulk_metal_cohesive_energy_eV": {"PBEsol": 6.68, "r²SCAN+rVV10": 5.79, "RPBE": 4.99}, "clean_slab_in_PBEsol": {"work_function_eV": 4.47}, "other_runs": "Those of the lone adatom, the clean slab and the other references are in this pair's record of two atoms, and each smaller cluster's in its own.", "notes_on_the_results": {"doubts": ["Under the lone adatom, the slab's own moment changed by -3 μB in PBEsol.", "Under the flat cluster of 3, the slab's own moment changed by -5 μB in PBEsol.", "Under the flat cluster, the slab's own moment changed by -6 μB in PBEsol.", "The program questioned the state or energy of the lone adatom in PBEsol (unconfirmed_state), the flat cluster of 3 in PBEsol (unconfirmed_state), the flat cluster in PBEsol (unconfirmed_state) and the clean slab in PBEsol (unconfirmed_state).", "The clean slab is magnetic in PBEsol, r²SCAN+rVV10 and RPBE, which may be an artefact, and the energies there include whatever of that magnetism the metal quenches."]}, "run_times": ["search for a cluster's structures on the learned potential PET-MAD-S v1.6.0 (68 atoms): 481 s on 8 vCPUs (AMD EPYC).", "search for a cluster's structures on the learned potential PET-OMat-S v1.0.0 (68 atoms): 229 s on 8 vCPUs (Intel Xeon).", "PBEsol points of a first look at a cluster (first steps chosen on PET-MAD-S v1.6.0, corrected to them), in the DFT code, 5 runs (68 atoms): 297 to 1,141 s each on 8 vCPUs (AMD EPYC, Intel Xeon).", "PBEsol points of a first look at a cluster (first steps chosen on PET-OMat-S v1.0.0, corrected to them), in the DFT code, 5 runs (68 atoms): 441 to 773 s each on 8 vCPUs (AMD EPYC, Intel Xeon).", "PBEsol points that relax a cluster (first steps chosen on PET-MAD-S v1.6.0, corrected to them), in the DFT code, 2 runs (68 atoms): 194 to 256 s each on 8 vCPUs (Intel Xeon).", "PBEsol points that relax a cluster (first steps chosen on PET-OMat-S v1.0.0, corrected to them), in the DFT code (68 atoms): 1,122 s on 8 vCPUs (AMD EPYC).", "PBEsol points that relax a cluster, with the search for lower states (first steps chosen on PET-MAD-S v1.6.0, corrected to them), in the DFT code, 2 runs (68 atoms): 1,024 to 1,229 s each on 16 vCPUs (AMD EPYC).", "r²SCAN+rVV10 points that relax a cluster, with the search for lower states (first steps chosen on PET-MAD-S v1.6.0, corrected to them), in the DFT code (68 atoms): 669 s on 16 vCPUs (Intel Xeon).", "RPBE points that relax a cluster, with the search for lower states (first steps chosen on PET-MAD-S v1.6.0, corrected to them), in the DFT code (68 atoms): 420 s on 16 vCPUs (AMD EPYC).", "PBEsol single points of a cluster lifted off its slab, with the search for lower states, in the DFT code (4 atoms): 234 s on 8 vCPUs (Intel Xeon)."]}